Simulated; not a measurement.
{"formula": "Ti5ZnSn3", "space_group": "P6_3/mcm", "property": "magnetic ground state among collinear orders", "method": {"name": "r²SCAN", "program": "dft", "known_error": "On metals with no moment on V to Ni or in an f shell in our tests, it told rightly whether a magnet has a net moment or is an antiferromagnet in 4 of 7, gave moments to 7 of 18 that have no magnetic order, and made weak magnets' moments several times too large. Its competing phases and elements may have used any of our builds. Put on one zero, their energies agreed within 0.13 meV per atom in nine of ten, but about one magnetic run in fifty ended in another state."}, "notes": ["The moments are spins alone, and a site's is that within a sphere whose radius is about 0.4 of its atom's shortest bond.", "A label such as Ti1 counts that element's sites, in the structure's order.", "The values with spin–orbit coupling rest on a further run, with no atom moved and the spins started along c. All the others leave it out.", "r²SCAN can give a metal moments that are too large, or that the real one lacks, and can choose the wrong order."], "caution": "Some of these results are doubtful; see the notes after them.", "values": {"magnetic_order": "antiferromagnetic", "kind_of_order_is_decided_in_this_method": false, "net_moment_μB_per_formula_unit": 0.0, "site_moments_μB": {"Ti1": [0.69, -0.69], "Ti2": [0.08, -0.08, 0.0]}, "with_spin_orbit": {"sizes_of_spin_moments_μB": {"Ti": {"from": 0.0, "to": 0.69}}}, "without_it_on_the_same_k_points": {"sizes_of_spin_moments_μB": {"Ti": {"from": 0.0, "to": 0.69}}}, "list_of_orders": [{"order": "the ground state's order (spins opposed in none of the Ti1–Ti1 pairs at 2.79 Å and 1/3 at 4.73 Å)", "energy_meV_per_magnetic_atom": -1.6}, {"order": "parallel spins", "energy_meV_per_magnetic_atom": 0}, {"order": "spins opposed in none of the Ti1–Ti1 pairs at 2.79 Å and all at 4.73 Å", "energy_meV_per_magnetic_atom": 4.8}, {"order": "spins opposed in half of the Ti1–Ti1 pairs at 2.79 Å and none at 4.73 Å (0.4 μB on only 2/5 of the Ti)", "energy_meV_per_magnetic_atom": 8.0}]}, "structure": {"cell": {"a": 8.188, "c": 5.585}, "sites": [["Ti", "4d", "1/3", "2/3", 0], ["Ti", "6g", 0.2698, 0, 0.25], ["Zn", "2b", 0, 0, 0], ["Sn", "6g", 0.6169, 0, 0.25]], "relaxed_in": "r²SCAN", "starting_structure": "a guess, made by putting other elements into another crystal's structure, and relaxing or resizing it with learned potentials"}, "ground_state": {"method": "r²SCAN", "program": "dft", "energy_above_hull_meV_per_atom": 0}, "notes_on_the_results": {"notes": ["By their coarse meshes of k-points, the list's energies can be several meV off.", "The magnetic order is undecided, since the lowest states are too close to rank with confidence. One of them has a net moment of 1.9 μB per formula unit, and the values are for another. Spins are parallel out to 2.79 Å, and opposed in 1/3 of the Ti1–Ti1 pairs at 4.73 Å and in 1/3 at 5.49 Å. The spins form (100) layers 2.4 to 4.7 Å apart, two up and two down.", "This is the lowest state found from 14 collinear starts. The list's distances and energies, per magnetic atom, are from rougher runs with fewer k-points, on the structure relaxed from parallel spins. With the full k-points, and relaxed only where that promised a gain, this state lies 1.0 meV per magnetic atom below parallel spins. Relaxing this order promised next to no gain, so its structure is the one to which the parallel start relaxed. The list leaves out further states, from +9.9 up. The atoms that count as magnetic here are 2/5 of the Ti."]}}